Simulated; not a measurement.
{"property": "how strain changes a point defect's energies", "host": "monoclinic HfO2", "formula": "HfO2", "defect": "Sr on a site of Hf paired with an interstitial Li", "symbol": "Sr_Hf–Li_i", "method": "Plane-wave PAW DFT, in a supercell of 144 sites with one k-point away from Γ, Gaussian smearing of 0.01 eV and no symmetry, at 0 K and without vibrations, dispersion or spin–orbit coupling. Each charge starts from its own lowest site, structure and spin, which a search of many sites, rebonded shapes and random moves had found in r²SCAN and HSE06, without strain and with an older build. HSE06 relaxed the atoms to 0.005 eV/Å without strain, and to 0.01 at each strain of the series. DD-r²SCAN and r²SCAN each moved the atoms again, without strain. Each method has its own lattice and elastic constants, and its cutoff's middle is 510 eV in HSE06, 570 eV in DD-r²SCAN and 570 eV in r²SCAN. DD-r²SCAN is a dielectric-dependent global hybrid on r²SCAN, whose 22.0% of exact exchange is the inverse of r²SCAN's optical permittivity. Each relaxed cell was searched for lower electronic states. A strained one starts from the unstrained structure and magnetic order, so another form may come lower under strain. Dipoles come from the stress less the perfect supercell's, averaged over the defect's own symmetry. Charged formation energies have Kumagai and Oba's correction, with r²SCAN's static permittivity and its slope in the strain. Their dipoles take the band edge's own slope, in place of the program's estimated offset.", "known_error": "Against measurements, and as a share of their mean size, HSE06 missed the volumes of 12 dopants in Si, Ge, GaAs and diamond by 20% on average, the pressure shifts of 16 levels in Si, Ge, GaAs and InP by 19%, and the traceless dipoles of 6 defects in Si and diamond by 26%, with every clear sign right. Most of those levels' shifts are largely the band's own. No other host was checked, and so no oxide or nitride.", "definitions": "Strain and stress are positive in tension. The conventional cell's a lies along x and its b in the plane of x and y, and tensors are listed as xx, yy, zz, yz, xz and xy. The elastic dipole is minus the formation energy's slope in the strain, with the atoms' chemical potentials fixed. The relaxation volume is that energy's slope in the pressure, where 1 Å³ is 6.24 meV/GPa. It's the crystal's change of volume at a fixed number of sites. An atom's listed neighbours are only its nearest, and may leave out bonds that are over about a tenth longer. A charged defect's values depend on where its electrons go, and have the Fermi level tied to the valence band's top unless they name the conduction band. Where a strain splits either edge, dipoles and slopes take its mean, while the series takes the highest valence state and the lowest conduction one. Under biaxial strain the crystal is a film on the named plane with a free face, and under uniaxial stress a bar along the named direction with free sides, both by linear elasticity. The values hold only for the printed form and its copies under the host's symmetry. Any form on an unlike site or along an unlike bond wasn't strained, though it can lie close in energy and have slopes of the other sign.", "notes": ["By the search it can also take the charge +1 and +2, at which it wasn't strained."], "host_crystal": {"space_group": "P2_1/c", "a_b_c_Å": {"HSE06": [5.127, 5.174, 5.302], "DD-r²SCAN": [5.102, 5.164, 5.274], "r²SCAN": [5.113, 5.182, 5.295]}, "β_in_HSE06_degrees": 99.6, "volume_per_atom_Å3": {"HSE06": 11.56, "DD-r²SCAN": 11.42, "r²SCAN": 11.53}, "bulk_modulus_GPa": {"HSE06": 209, "DD-r²SCAN": 202, "r²SCAN": 195}, "elastic_constants_in_HSE06_GPa": {"C11": 358, "C12": 180, "C13": 107, "C15": 45, "C22": 421, "C23": 174, "C25": -9, "C33": 305, "C35": 2, "C44": 97, "C46": -11, "C55": 101, "C66": 141}, "band_gap_eV": {"HSE06": 5.72, "DD-r²SCAN": 6.59, "r²SCAN": 4.59}, "gap_under_pressure_meV_per_GPa": {"HSE06": 0.4, "DD-r²SCAN": 7.8, "r²SCAN": 5.4}, "dipole_to_add_per_unit_charge_for_the_conduction_band_in_HSE06_eV": [0.9, 1.7, -2.1, 0.0, -2.7, 0.0]}, "states": [{"charge": -1, "net_spin_μB": 0, "structure_in_HSE06": {"point_group_within_0.1_Å": "1", "in_words": "One Li lies between the sites, with 3 O at 1.81 to 1.91 Å, 2 O at 2.11 to 2.13 Å and 2 Hf at 2.44 to 2.57 Å. One Sr has 7 O at 2.27 to 2.51 Å, and lies on a site of Hf, which in the perfect crystal has 7 neighbours at a mean 2.15 Å. The host's other largest moves are O by 0.31 Å.", "nearest_atoms_Å": ["Sr 1.75 1.08 -0.69", "Li -1.74 -1.10 0.67", "O -2.67 0.34 1.25", "O -2.08 -2.15 2.18", "O -0.04 -0.27 0.43", "O -2.16 -0.53 -1.34", "O -1.64 -2.96 -0.33", "O 3.71 2.15 -0.29", "O 2.95 -0.72 -1.45", "O 0.97 2.63 -2.24", "O 2.54 0.33 1.43", "O 0.51 2.70 0.61", "Hf -0.31 -1.59 -1.24", "O 0.56 -0.14 -2.46", "Hf -3.93 -1.14 2.02"]}, "Bader_charges_and_volumes_in_HSE06": "Li +0.87 e and 2.5 Å³; Sr +1.59 e and 14.0 Å³; the perfect host's Hf +2.77 e and 9.8 Å³; the perfect host's O -1.39 e and 12.5 Å³", "elastic_dipole_eV": {"HSE06": [25.5, 22.1, 16.4, 1.1, -2.7, -5.6], "DD-r²SCAN": [26.0, 22.7, 16.8, 1.1, -2.7, -5.7], "r²SCAN": [25.3, 22.2, 16.1, 1.0, -2.3, -5.4]}, "relaxation_volume_Å3": {"HSE06": 16.3, "DD-r²SCAN": 17.2, "r²SCAN": 17.2}, "relaxation_volume_with_the_Fermi_level_at_the_conduction_band_Å3": {"HSE06": 16.3, "DD-r²SCAN": 15.9, "r²SCAN": 16.3}, "slopes_of_the_formation_energy": {"meV_per_%_of_biaxial_strain": {"(0 0 1)": {"HSE06": -335, "DD-r²SCAN": -335, "r²SCAN": -328}}, "meV_per_%_of_strain_under_uniaxial_stress": {"[1 0 0]": {"HSE06": -162, "DD-r²SCAN": -171, "r²SCAN": -163}}}}], "agreement_of_the_methods": "Each of the defect's volumes and slopes has 3 methods. Of the 4 that aren't close to zero, they agree on every sign, and their range is a median 4% of the largest size.", "series_in_HSE06": {"hydrostatic_pressure": {"volume_change_%": [-1.5, 0.0, 1.5], "pressure_GPa": [3.05, 0.0, -3.16], "band_gap_eV": [5.732, 5.718, 5.723], "charge_-1": {"change_in_formation_energy_meV": [317, 0, -322], "mean_distance_from_Li_to_its_3_nearest_O_Å": [1.86, 1.866, 1.867], "mean_distance_from_Sr_to_its_7_nearest_O_Å": [2.37, 2.382, 2.396]}}, "biaxial_strain_on_(0 0 1)": {"strain_%": [-2.0, -1.0, 0.0, 1.0, 2.0], "stress_GPa": [-8.91, -4.41, 0.0, 4.24, 8.28], "volume_change_per_unit_strain": 1.08, "band_gap_eV": [5.882, 5.782, 5.718, 5.67, 5.63], "rise_of_the_valence_top_beyond_its_mean_slope_meV": [-37, -8, 0, -7, -28], "charge_-1": {"change_in_formation_energy_meV": [695, 342, 0, -331, -653], "mean_distance_from_Li_to_its_3_nearest_O_Å": [1.845, 1.859, 1.866, 1.867, 1.865], "mean_distance_from_Sr_to_its_7_nearest_O_Å": [2.359, 2.37, 2.382, 2.394, 2.407]}}, "uniaxial_stress_along_[1 0 0]": {"strain_%": [-1.0, 0.0, 1.0], "stress_GPa": [-2.48, 0.0, 2.59], "volume_change_per_unit_strain": 0.49, "band_gap_eV": [5.737, 5.718, 5.7], "charge_-1": {"change_in_formation_energy_meV": [159, 0, -167], "mean_distance_from_Li_to_its_3_nearest_O_Å": [1.86, 1.866, 1.873], "mean_distance_from_Sr_to_its_7_nearest_O_Å": [2.378, 2.382, 2.386]}}}, "run_times": ["HSE06 relaxation and search for lower states of the perfect supercell, in the DFT code (144 atoms): 42 s on one H200.", "HSE06 relaxation and search for lower states, in the DFT code (145 atoms): 50 s on one H100.", "HSE06 relaxations and searches for lower states under strain of the perfect supercell, in the DFT code, 2 runs (144 atoms): 76 to 92 s each on one H200.", "HSE06 relaxations and searches for lower states under strain of the perfect supercell, in the DFT code (144 atoms): 138 s on one H100.", "HSE06 relaxations and searches for lower states under strain, in the DFT code (145 atoms): 276 s on one H100.", "DD-r²SCAN relaxation and search for lower states of the perfect supercell, in the DFT code (144 atoms): 56 s on one H200.", "DD-r²SCAN relaxation and search for lower states, in the DFT code (145 atoms): 63 s on one H100.", "r²SCAN relaxation and search for lower states of the perfect supercell, in the DFT code (144 atoms): 178 s on 16 vCPUs (AMD EPYC).", "r²SCAN relaxation and search for lower states, in the DFT code (145 atoms): 276 s on 16 vCPUs (AMD EPYC 9755)."]}